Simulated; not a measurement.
{"material": "amorphous Si₆₉Sr₃₁ oxynitride with 28% N", "family": "silicate, aluminate and oxynitride glasses", "design": {"Al": 0, "Mg": 0, "Sr": 31, "La": 0, "Y": 0, "Sc": 0, "Ta": 0, "Ti": 0, "nitrogen": 28}, "nominal_atomic_percent": {"Si": 27.8, "Sr": 12.49, "O": 43.0, "N": 16.72}, "method": "One small cell of this glass, which a learned potential quenched from the melt. r²SCAN in the DFT code relaxed the atoms without spin, in a cell whose volume the potential had set, and HSE06 was run on the result. A gap lies between a cell's highest filled and lowest empty levels at Γ, so tail and defect states count. The formation energy is from the elements' crystals and O₂ and N₂ molecules, with no correction. The quench is many orders of magnitude faster than any real melt's, and the glass has no hydrogen or pores, so a deposited film may be denser or lighter. This composition may crystallise, unmix or lose nitrogen when it is really melted.", "check_against_measurements": "None of these values has been checked against measurements.", "atoms_in_the_cell": {"N": 14, "O": 35, "Si": 23, "Sr": 10}, "shows_crystalline_order": false, "formation_energy_ev_per_atom": -2.456, "r2scan_gap_ev": 2.758, "hse06_gap_ev": 3.61, "relaxation": {"converged": true, "steps": 10, "energy_change_ev": -0.188, "largest_force_left_ev_per_angstrom": 0.018}, "structure_from_the_learned_potential": {"cubic_cell_side_angstrom": 10.529, "positions_angstrom": {"N": [[7.783, 2.968, 0.716], [0.858, 7.978, 7.393], [7.125, 8.589, 1.107], [5.712, 0.339, 0.445], [5.218, 3.021, 6.956], [8.395, 0.297, 10.192], [9.583, 2.75, 9.116], [1.89, 2.643, 9.602], [0.409, 6.579, 2.143], [8.551, 2.746, 3.447], [5.89, 2.188, 2.736], [9.975, 3.242, 5.426], [7.617, 4.045, 5.831], [10.264, 9.286, 1.414]], "O": [[2.619, 5.086, 1.453], [1.264, 7.6, 10.235], [4.82, 4.772, 5.37], [5.725, 0.342, 7.296], [3.824, 2.26, 0.996], [9.387, 7.327, 9.078], [2.904, 8.948, 5.781], [2.292, 8.711, 1.928], [7.862, 0.502, 2.177], [0.037, 9.768, 9.287], [3.482, 2.243, 4.939], [7.0, 2.166, 8.715], [7.897, 1.111, 5.615], [3.993, 6.65, 8.225], [4.275, 1.64, 9.002], [6.181, 8.13, 8.142], [0.683, 4.016, 3.048], [0.288, 4.296, 0.467], [0.37, 1.411, 3.525], [2.593, 4.099, 6.747], [8.863, 8.396, 6.115], [4.078, 10.527, 2.402], [9.753, 5.837, 6.678], [6.55, 9.017, 3.887], [6.346, 5.461, 7.676], [4.398, 8.328, 0.528], [9.203, 5.467, 4.127], [2.207, 10.488, 7.775], [0.566, 10.288, 5.789], [2.899, 0.031, 0.037], [0.306, 7.339, 4.782], [0.166, 1.354, 0.624], [5.998, 6.793, 2.253], [5.952, 6.406, 10.106], [8.633, 7.683, 3.161]], "Si": [[10.276, 2.846, 3.709], [0.329, 2.728, 10.233], [9.179, 4.766, 5.59], [8.302, 2.575, 5.153], [6.094, 4.384, 6.457], [3.487, 9.548, 1.192], [8.198, 2.054, 9.877], [1.058, 4.989, 1.793], [5.586, 6.701, 8.466], [3.11, 1.668, 10.14], [5.833, 7.546, 0.756], [1.628, 9.465, 6.695], [7.531, 2.198, 2.19], [7.216, 10.293, 0.816], [3.828, 3.391, 6.0], [5.581, 1.762, 8.034], [5.018, 1.269, 1.628], [10.1, 7.448, 6.322], [0.218, 8.149, 9.038], [10.023, 10.416, 0.216], [0.859, 8.078, 1.298], [9.926, 6.764, 3.507], [7.086, 8.041, 2.778]], "Sr": [[7.916, 9.751, 7.788], [4.189, 9.495, 8.54], [8.5, 5.153, 9.643], [5.6, 0.469, 4.823], [4.685, 4.408, 2.596], [2.842, 6.547, 6.026], [9.23, 10.041, 4.1], [2.5, 5.137, 9.489], [0.915, 2.018, 7.227], [2.221, 0.198, 4.017]]}}, "structure_relaxed_by_dft": {"cubic_cell_side_angstrom": 10.529, "positions_angstrom": {"N": [[7.789, 2.93, 0.717], [0.87, 8.008, 7.348], [7.084, 8.59, 1.118], [5.72, 0.354, 0.392], [5.221, 3.076, 7.012], [8.403, 0.283, 10.185], [9.592, 2.72, 9.116], [1.887, 2.637, 9.62], [0.391, 6.553, 2.103], [8.549, 2.725, 3.436], [5.877, 2.134, 2.76], [9.958, 3.24, 5.409], [7.618, 4.07, 5.819], [10.274, 9.25, 1.395]], "O": [[2.614, 5.076, 1.428], [1.302, 7.595, 10.207], [4.82, 4.813, 5.406], [5.672, 0.374, 7.299], [3.81, 2.222, 1.038], [9.46, 7.2, 9.089], [2.906, 8.999, 5.759], [2.3, 8.655, 1.932], [7.836, 0.478, 2.175], [10.522, 9.711, 9.259], [3.484, 2.339, 4.967], [6.998, 2.152, 8.726], [7.867, 1.137, 5.617], [4.035, 6.674, 8.187], [4.255, 1.67, 9.016], [6.223, 8.182, 8.283], [0.717, 4.008, 3.048], [0.264, 4.246, 0.482], [0.371, 1.423, 3.507], [2.598, 4.173, 6.799], [8.856, 8.426, 6.132], [4.094, 10.487, 2.399], [9.784, 5.866, 6.611], [6.502, 8.961, 3.913], [6.395, 5.541, 7.655], [4.39, 8.317, 0.52], [9.212, 5.453, 4.089], [2.197, 10.513, 7.787], [0.59, 10.338, 5.765], [2.888, 0.006, 0.052], [0.267, 7.396, 4.725], [0.172, 1.303, 0.61], [5.979, 6.769, 2.256], [5.909, 6.365, 10.124], [8.601, 7.666, 3.15]], "Si": [[10.271, 2.851, 3.693], [0.324, 2.682, 10.246], [9.189, 4.779, 5.57], [8.295, 2.59, 5.141], [6.116, 4.421, 6.489], [3.479, 9.517, 1.206], [8.195, 2.037, 9.874], [1.053, 4.961, 1.772], [5.621, 6.741, 8.482], [3.104, 1.654, 10.166], [5.815, 7.53, 0.757], [1.641, 9.515, 6.676], [7.52, 2.169, 2.19], [7.214, 10.286, 0.795], [3.834, 3.465, 6.051], [5.573, 1.783, 8.066], [5.031, 1.227, 1.616], [10.1, 7.483, 6.287], [0.225, 8.105, 9.004], [10.022, 10.376, 0.194], [0.868, 8.052, 1.262], [9.906, 6.764, 3.47], [7.057, 8.035, 2.775]], "Sr": [[7.915, 9.825, 7.777], [4.188, 9.521, 8.583], [8.535, 5.113, 9.817], [5.602, 0.438, 4.835], [4.596, 4.268, 2.658], [2.889, 6.626, 5.992], [9.265, 10.069, 4.068], [2.536, 5.129, 9.431], [0.92, 2.036, 7.233], [2.248, 0.3, 4.007]]}}, "run_times": ["a learned potential's quench at 7 K/ps in LAMMPS, 4 melts to a run, 4 runs (397 to 402 atoms): 3,957 to 4,118 s each on 4 vCPUs (AMD EPYC).", "a learned potential's quench of 6 small cells in LAMMPS (82 atoms): 270 s on 4 vCPUs (AMD EPYC).", "r²SCAN relaxation, 6 runs (77 to 84 atoms): 28 to 81 s each on 16 vCPUs (AMD EPYC).", "r²SCAN single point, 6 runs (77 to 84 atoms): 6 to 12 s each on 16 vCPUs (AMD EPYC).", "HSE06 single point, 6 runs (77 to 84 atoms): 19 to 27 s each on 16 vCPUs (AMD EPYC, Intel Xeon)."]}